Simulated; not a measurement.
{"subject": "Diffusion of S along the coincidence interface of Ir(111) with Ti-terminated TiN(111)", "series": ["Solutes and the host's own atoms diffusing along the coincidence interface of Ir(111) with Ti-terminated TiN(111), in which the moving element changes", "Diffusion of S along interfaces of Ir (fcc), in which the liner or cap changes"], "method": "Plane-wave PAW r²SCAN, at a cutoff of 570 eV, with no spin–orbit coupling, zero-point energy, tunnelling or entropy. The periodic cell has 187 sites and one defect, 10.9 Å from its images. Its size is fixed, as are the atoms at its second interface, 13.4 Å away through the Ir and 9.4 Å on the other side. The perfect crystal's cell has 108 sites, and meshes that are about as dense. A learned potential proposed the defect's forms and the hops between them, some of several atoms at once, from 4.5 Å into the Ir, where heights are negative, to 1.0 Å beyond the interface. The guest wasn't tried on the sites of the TiN or inside that, where it may lie lower. An optimiser of ours then relaxed on r²SCAN's forces the forms that might be lowest, and the forms and saddles of the lowest routes, aiming at 0.03 eV/Å, on 4 k-points and with a Gaussian smearing of 0.25 eV. Those runs had no spin. It passed by those of the host's hops that the potential, corrected by the case's DFT results, put about 0.3 eV or more under their route's top. Hops in which atoms pass from site to site in a ring round the cell were left out. Each relaxed hop was traced from end to end, in steps that move no atom by more than about 1 Å, so a short one may have no points but its ends and its top. No frequencies were calculated. Each energy is a single point on 25 k-points, with a search for lower electronic states, extrapolated from a smearing of 0.15 eV. There the program solves a few k-points and interpolates to the rest, and the search's trials take a coarser mesh. The other methods are such single points on r²SCAN's deciding structures, on 25 k-points, scaled to their own volume of Ir: PBEsol (480 eV, lengths × 0.9959) and RPBE (480 eV, lengths × 1.011). Lengths, charges and moments are r²SCAN's. A route is a chain of hops that carries S on without end, at least partly along the named direction, and its migration barrier is its highest point over that defect's lowest form. A guest and its vacancy or extra atom travel together, within about half the cell's width, so routes on which they part are left out. Each activation energy counts from the lowest state in its own cell, so where the interface binds the mover it can have a higher one than the crystal and still carry more. An activation energy adds the cost of forming that defect from the lowest state of S in the same cell, with the host's atoms taken from or given to the perfect crystal.", "known_errors": "In random cases without a gap, a second search, twice as hard and on another potential, changed the easiest direction's value by 0.03 eV on average (2% of the mean value), and by over 0.1 eV in 4 of 32, and the other direction's by 0.02 eV on average (1% of the mean value), and by over 0.1 eV in 3 of 32. In tests, mostly of metals' grain boundaries, a new search in a cell of about twice the area changed the easiest direction's value by 0.15 eV on average (8% of the mean value), and by over 0.1 eV in 7 of 12, and the other direction's by 0.13 eV on average (6% of the mean value), and by over 0.1 eV in 3 of 11. One ordered boundary or interface at 0 K isn't a real one, which is more disordered and has many routes.", "lab_check": "This sort missed its lab check, of activation energies along wires' interfaces. Differences between liners or caps were off by 0.39 eV, or 128% of their measured size. Real liners and caps are often amorphous, and ours are crystals.", "clean_interface": {"method": "r²SCAN", "surface_cells_of_wire_and_partner": [16, 13], "angle_between_their_shortest_lattice_vectors_deg": 13.9, "wire_strain_percent": 0, "partner_principal_strains_percent": [0.8, 0.8], "wire_thickness_A": 13.4, "partner_thickness_A": 9.4, "wire_atoms_in_a_full_layer": 16, "wire_atoms_added_at_the_interface": 0, "wires_outer_layers": [{"atoms": 16, "spacing_from_the_partners_first_layer_A": 2.2}], "pairs_across_the_interface": {"Ir-N": {"shortest_A": 3.36}, "Ir-Ti": {"shortest_A": 2.41, "within_3.61_A": {"pairs_per_nm2": 46.9, "mean_A": 2.88}}}, "work_of_separation_J_m2": 5.85, "work_of_parting_one_layer_within_the_wire_J_m2": 3.65, "found_by": "learned potentials' searches over translations and the number of the wire's atoms, with the lowest forms relaxed in r²SCAN. The orientation and termination were chosen, and the interface was kept sharp."}, "in_the_perfect_crystal": [{"defect": "S on a site", "searched": {"PET-MAD": {"starts": 5, "forms": 2}, "r²SCAN": {"forms": 2}}, "forms": [{"form": "A", "S": {"neighbours_A": {"Ir": [2.34, 2.34, 2.35, 2.35]}, "next_atom_beyond_those_A": 2.83, "Voronoi_volume_A3": 14.2, "from_the_nearest_Ir_site_A": 0.62, "Bader_charge_e": -0.19}, "over_the_lowest_form_eV": {"r²SCAN": 0.0}}, {"form": "B", "S": {"neighbours_A": {"Ir": [2.3, 2.31, 2.31]}, "next_atom_beyond_those_A": 2.79, "Voronoi_volume_A3": 14.3, "from_the_nearest_Ir_site_A": 0.58, "Bader_charge_e": -0.17}, "over_the_lowest_form_eV": {"r²SCAN": 0.07}}], "lowest_form_over_the_lowest_state_of_S_here_eV": {"r²SCAN": 0.0, "PBEsol": 0.0, "RPBE": 0.0}}, {"defect": "S in place of Ir, with one Ir vacancy", "searched": {"PET-MAD": {"starts": 20, "forms": 9, "paths": 128}, "r²SCAN": {"forms": 2, "paths": 5, "further_tops_looked_at": 1}}, "forms": [{"form": "A", "S": {"neighbours_A": {"Ir": [2.35, 2.35, 2.35, 2.35]}, "next_atom_beyond_those_A": 2.92, "Voronoi_volume_A3": 16.8, "from_the_nearest_Ir_site_A": 0.96, "Bader_charge_e": -0.24}, "emptiest_Ir_site_before_it_was_emptied": {"neighbours_A": {"Ir": [2.72, 2.72, 2.72, 2.72, 2.72, 2.72, 2.72, 2.72, 2.72, 2.72, 2.72, 2.72]}, "next_atom_beyond_those_A": 3.84, "Voronoi_volume_A3": 14.2}, "nearest_atom_to_that_site_now_A": 1.76, "S_to_that_A": 1.76, "over_the_lowest_form_eV": {"r²SCAN": 0.0}}, {"form": "B", "S": {"neighbours_A": {"Ir": [2.27, 2.27, 2.5, 2.5]}, "next_atom_beyond_those_A": 2.82, "Voronoi_volume_A3": 15.8, "from_the_nearest_Ir_site_A": 0.6, "Bader_charge_e": -0.19}, "emptiest_Ir_site_before_it_was_emptied": {"neighbours_A": {"Ir": [2.72, 2.72, 2.72, 2.72, 2.72, 2.72, 2.72, 2.72, 2.72, 2.72, 2.72, 2.72]}, "next_atom_beyond_those_A": 3.84, "Voronoi_volume_A3": 14.2}, "nearest_atom_to_that_site_now_A": 2.52, "S_to_that_A": 2.52, "over_the_lowest_form_eV": {"r²SCAN": 0.45}}], "lowest_form_over_the_lowest_state_of_S_here_eV": {"r²SCAN": 0.74, "PBEsol": 1.05, "RPBE": 0.8}, "main_hops": [{"hop": 1, "between_forms": ["B", "A"], "atoms_that_move_A": [["Ir", 2.68]], "Ir_at_the_top": {"neighbours_A": {"S": [2.28], "Ir": [2.53, 2.57, 2.59, 2.8, 2.84, 2.86]}, "next_atom_beyond_those_A": 3.28, "Voronoi_volume_A3": 17.6, "Bader_charge_e": 0.11}, "top_over_its_two_ends_eV": {"r²SCAN": [1.52, 1.97]}, "top_over_the_lowest_form_eV": {"r²SCAN": 1.97}}], "lowest_route_in_any_direction": {"hops_in_a_repeat": 7, "repeat_A": 2.72, "highest_hop": 1, "migration_barrier_eV": {"r²SCAN": 1.97, "PBEsol": 1.97, "RPBE": 1.83}}}, {"defect": "S as an interstitial, or on a site beside an interstitial Ir atom", "not_calculated": "The learned potential put this defect's forms, and any routes that it found, over 1 eV above another's."}], "at_the_interface": [{"defect": "S on a site", "searched": {"PET-MAD": {"starts": 28, "forms": 14}, "r²SCAN": {"forms": 4}}, "forms": [{"form": "A", "S": {"height_A": -0.62, "neighbours_A": {"Ir": [2.23, 2.26], "Ti": [2.29, 2.43]}, "next_atom_beyond_those_A": 2.88, "Voronoi_volume_A3": 14.6, "from_the_nearest_Ir_site_A": 0.82, "Bader_charge_e": -0.75}, "over_the_lowest_form_eV": {"r²SCAN": 0.0}}, {"form": "B", "S": {"height_A": -1.16, "neighbours_A": {"Ir": [2.25, 2.38, 2.4, 2.45], "Ti": [2.38]}, "next_atom_beyond_those_A": 2.9, "Voronoi_volume_A3": 14.1, "from_the_nearest_Ir_site_A": 0.61, "Bader_charge_e": -0.52}, "over_the_lowest_form_eV": {"r²SCAN": 0.04}}, {"form": "C", "S": {"height_A": -1.44, "neighbours_A": {"Ir": [2.3, 2.31, 2.35, 2.37], "Ti": [2.41]}, "next_atom_beyond_those_A": 2.84, "Voronoi_volume_A3": 13.6, "from_the_nearest_Ir_site_A": 0.67, "Bader_charge_e": -0.47}, "over_the_lowest_form_eV": {"r²SCAN": 0.07}}], "lowest_form_over_the_lowest_state_of_S_here_eV": {"r²SCAN": 0.33, "PBEsol": 0.07, "RPBE": 0.2}}, {"defect": "S in place of Ir, with one Ir vacancy", "searched": {"PET-MAD": {"starts": 292, "forms": 288, "paths": 952}, "r²SCAN": {"forms": 29, "paths": 11, "further_tops_looked_at": 14}}, "forms": [{"form": "A", "S": {"height_A": -0.81, "neighbours_A": {"Ti": [2.37, 2.37], "Ir": [2.37, 2.43, 2.6]}, "next_atom_beyond_those_A": 3.16, "Voronoi_volume_A3": 16.8, "from_the_nearest_Ir_site_A": 1.27, "Bader_charge_e": -0.82}, "emptiest_Ir_site_before_it_was_emptied": {"height_A": -1.22, "neighbours_A": {"Ti": [2.41], "Ir": [2.67, 2.67, 2.67, 2.69, 2.69, 2.7, 2.72, 2.73, 2.74]}, "next_atom_beyond_those_A": 3.47, "Voronoi_volume_A3": 14.5}, "nearest_atom_to_that_site_now_A": 1.53, "S_to_that_A": 1.53, "over_the_lowest_form_eV": {"r²SCAN": 0.0}}, {"form": "B", "S": {"height_A": -0.62, "neighbours_A": {"Ir": [2.26, 2.29], "Ti": [2.31, 2.44]}, "next_atom_beyond_those_A": 2.82, "Voronoi_volume_A3": 16.0, "from_the_nearest_Ir_site_A": 0.78, "Bader_charge_e": -0.79}, "emptiest_Ir_site_before_it_was_emptied": {"height_A": -1.22, "neighbours_A": {"Ti": [2.41], "Ir": [2.67, 2.67, 2.67, 2.69, 2.69, 2.7, 2.72, 2.73, 2.74]}, "next_atom_beyond_those_A": 3.47, "Voronoi_volume_A3": 14.5}, "nearest_atom_to_that_site_now_A": 2.21, "S_to_that_A": 2.63, "over_the_lowest_form_eV": {"r²SCAN": 1.4}}, {"form": "C", "S": {"height_A": -0.74, "neighbours_A": {"Ir": [2.3, 2.37, 2.44], "Ti": [2.49, 2.56, 2.62]}, "next_atom_beyond_those_A": 3.14, "Voronoi_volume_A3": 15.8, "from_the_nearest_Ir_site_A": 0.64, "Bader_charge_e": -0.75}, "emptiest_Ir_site_before_it_was_emptied": {"height_A": -3.35, "neighbours_A": {"Ir": [2.69, 2.7, 2.72, 2.72, 2.72, 2.72, 2.73, 2.75, 2.75, 2.76, 2.78, 2.79]}, "next_atom_beyond_those_A": 3.82, "Voronoi_volume_A3": 14.5}, "nearest_atom_to_that_site_now_A": 2.64, "S_to_that_A": 2.83, "over_the_lowest_form_eV": {"r²SCAN": 1.86}}, {"form": "D", "S": {"height_A": -0.72, "neighbours_A": {"Ir": [2.33, 2.37, 2.46], "Ti": [2.49, 2.57, 2.58]}, "next_atom_beyond_those_A": 2.91, "Voronoi_volume_A3": 15.0, "from_the_nearest_Ir_site_A": 0.58, "Bader_charge_e": -0.76}, "emptiest_Ir_site_before_it_was_emptied": {"height_A": -3.35, "neighbours_A": {"Ir": [2.69, 2.7, 2.72, 2.72, 2.72, 2.72, 2.73, 2.75, 2.75, 2.76, 2.78, 2.79]}, "next_atom_beyond_those_A": 3.82, "Voronoi_volume_A3": 14.5}, "nearest_atom_to_that_site_now_A": 2.67, "S_to_that_A": 3.31, "over_the_lowest_form_eV": {"r²SCAN": 2.2}}, {"form": "E", "S": {"height_A": -0.83, "neighbours_A": {"Ir": [2.23, 2.36, 2.68], "Ti": [2.34, 2.65]}, "next_atom_beyond_those_A": 3.08, "Voronoi_volume_A3": 16.3, "from_the_nearest_Ir_site_A": 0.76, "Bader_charge_e": -0.69}, "emptiest_Ir_site_before_it_was_emptied": {"height_A": -1.04, "neighbours_A": {"Ti": [2.63, 2.66, 3.02], "Ir": [2.66, 2.69, 2.69, 2.71, 2.74, 2.78, 2.79, 2.81, 2.82]}, "next_atom_beyond_those_A": 3.56, "Voronoi_volume_A3": 14.6}, "nearest_atom_to_that_site_now_A": 2.42, "S_to_that_A": 2.42, "over_the_lowest_form_eV": {"r²SCAN": 2.29}}], "lowest_form_over_the_lowest_state_of_S_here_eV": {"r²SCAN": 0.0, "PBEsol": 0.0, "RPBE": 0.0}, "main_hops": [{"hop": 1, "between_forms": ["E", "B"], "atoms_that_move_A": [["Ir", 2.68], ["Ir", 2.58], ["S", 1.14]], "S_at_the_top": {"height_A": -0.6, "neighbours_A": {"Ir": [2.24, 2.26, 2.35], "Ti": [2.3, 2.5]}, "next_atom_beyond_those_A": 3.03, "Voronoi_volume_A3": 13.9, "Bader_charge_e": -0.72}, "top_over_its_two_ends_eV": {"r²SCAN": [1.06, 1.94]}, "top_over_the_lowest_form_eV": {"r²SCAN": 3.34}}, {"hop": 2, "between_forms": ["D", "C"], "atoms_that_move_A": [["Ir", 2.74]], "Ir_at_the_top": {"height_A": -2.82, "neighbours_A": {"S": [2.28], "Ir": [2.54, 2.56, 2.7, 2.77, 2.8]}, "next_atom_beyond_those_A": 3.19, "Voronoi_volume_A3": 18.1, "Bader_charge_e": 0.09}, "top_over_its_two_ends_eV": {"r²SCAN": [1.16, 1.49]}, "top_over_the_lowest_form_eV": {"r²SCAN": 3.35}}], "lowest_route_along_[-101]": {"hops_in_a_repeat": 18, "repeat_A": {"[-101]": 5.44, "[1-21]": 9.42}, "highest_hop": 2, "migration_barrier_eV": {"r²SCAN": 3.35, "PBEsol": 3.38, "RPBE": 3.08}}, "lowest_route_along_[1-21]": {"hops_in_a_repeat": 18, "repeat_A": {"[-101]": 5.44, "[1-21]": 9.42}, "highest_hop": 2, "migration_barrier_eV": {"r²SCAN": 3.35, "PBEsol": 3.38, "RPBE": 3.08}}}, {"defect": "S as an interstitial, or on a site beside an interstitial Ir atom", "searched": {"PET-MAD": {"starts": 249, "forms": 61, "paths": 512}, "r²SCAN": {"forms": 9, "paths": 9, "further_tops_looked_at": 9}}, "forms": [{"form": "A", "S": {"height_A": -0.13, "neighbours_A": {"Ir": [2.14, 2.14, 2.14], "Ti": [2.3, 2.3, 2.3]}, "next_atom_beyond_those_A": 2.99, "Voronoi_volume_A3": 11.3, "from_the_nearest_Ir_site_A": 1.89, "Bader_charge_e": -0.76}, "over_the_lowest_form_eV": {"r²SCAN": 0.0}}, {"form": "B", "S": {"height_A": -0.26, "neighbours_A": {"Ir": [2.09, 2.11, 2.13], "Ti": [2.22, 2.25]}, "next_atom_beyond_those_A": 2.8, "Voronoi_volume_A3": 11.3, "from_the_nearest_Ir_site_A": 1.75, "Bader_charge_e": -0.72}, "over_the_lowest_form_eV": {"r²SCAN": 0.75}}, {"form": "C", "S": {"height_A": -0.22, "neighbours_A": {"Ir": [2.07, 2.12, 2.13], "Ti": [2.2, 2.39, 2.4]}, "next_atom_beyond_those_A": 2.99, "Voronoi_volume_A3": 10.9, "from_the_nearest_Ir_site_A": 1.68, "Bader_charge_e": -0.76}, "over_the_lowest_form_eV": {"r²SCAN": 0.78}}], "lowest_form_over_the_lowest_state_of_S_here_eV": {"r²SCAN": 1.15, "PBEsol": 0.76, "RPBE": 0.93}, "main_hops": [{"hop": 1, "between_forms": ["B", "C"], "atoms_that_move_A": [["S", 2.63]], "S_at_the_top": {"height_A": -0.24, "neighbours_A": {"Ir": [2.03, 2.13], "Ti": [2.08]}, "next_atom_beyond_those_A": 2.36, "Voronoi_volume_A3": 11.5, "Bader_charge_e": -0.72}, "top_over_its_two_ends_eV": {"r²SCAN": [1.64, 1.61]}, "top_over_the_lowest_form_eV": {"r²SCAN": 2.39}}], "lowest_route_along_[-101]": {"hops_in_a_repeat": 10, "repeat_A": {"[-101]": 5.44, "[1-21]": 9.42}, "highest_hop": 1, "migration_barrier_eV": {"r²SCAN": 2.39, "PBEsol": 2.45, "RPBE": 2.22}}, "lowest_route_along_[1-21]": {"hops_in_a_repeat": 10, "repeat_A": {"[-101]": 5.44, "[1-21]": 9.42}, "highest_hop": 1, "migration_barrier_eV": {"r²SCAN": 2.39, "PBEsol": 2.45, "RPBE": 2.22}}}], "result": {"in the perfect crystal": {"carried_in_r²SCAN_by": "S in place of Ir, with one Ir vacancy", "activation_energy_eV": {"r²SCAN": 2.72, "PBEsol": 3.02, "RPBE": 2.62}}, "along [-101]": {"carried_in_r²SCAN_by": "S in place of Ir, with one Ir vacancy", "activation_energy_eV": {"r²SCAN": 3.35, "PBEsol": 3.2, "RPBE": 3.08}}, "along [1-21]": {"carried_in_r²SCAN_by": "S in place of Ir, with one Ir vacancy", "activation_energy_eV": {"r²SCAN": 3.35, "PBEsol": 3.2, "RPBE": 3.08}}, "segregation_energy_eV_negative_if_bound": {"r²SCAN": -1.35, "PBEsol": -1.08, "RPBE": -1.14}, "easiest_top_over_the_lowest_state_in_the_perfect_crystal_eV": {"r²SCAN": 2.01, "PBEsol": 2.12, "RPBE": 1.94}, "easiest_direction_less_the_perfect_crystal_eV": {"r²SCAN": 0.64, "PBEsol": 0.19, "RPBE": 0.46}, "agreement": "The methods agree on the sign. In r²SCAN, PBEsol and RPBE the activation energy is higher along the interface. They span 0.45 eV, or 70% of the largest.", "with_the_segregation_energy_counted": {"about": "That difference plus the segregation energy is the change in the activation energy of the flux of S, while it's dilute and in equilibrium with the perfect crystal. A strongly bound one soon fills its sites, and then gains less.", "easiest_direction_less_the_perfect_crystal_eV": {"r²SCAN": -0.71, "PBEsol": -0.89, "RPBE": -0.68}, "agreement": "The methods agree on the sign. In r²SCAN, PBEsol and RPBE that flux has a lower activation energy along the interface. They span 0.21 eV, or 24% of the largest."}, "log10_rates": {"about": "The common logarithm of (kT/h) exp(−E/kT), per second, with that activation energy as E. The prefactor is assumed, and entropies and correlation are left out, so it may be off by a few powers of ten.", "at_100_C": {"easiest direction": {"r²SCAN": -32.4, "PBEsol": -30.3, "RPBE": -28.7, "spread": 3.7}, "perfect crystal": {"r²SCAN": -23.8, "PBEsol": -27.9, "RPBE": -22.5, "spread": 5.4}}, "at_400_C": {"easiest direction": {"r²SCAN": -11.9, "PBEsol": -10.8, "RPBE": -9.9, "spread": 2.0}, "perfect crystal": {"r²SCAN": -7.2, "PBEsol": -9.5, "RPBE": -6.5, "spread": 3.0}}}}, "structures": {"of": "S in place of Ir, with one Ir vacancy, at the interface, relaxed in r²SCAN", "cell_A": [[10.8748, 0.0, 0.0], [-5.4374, 9.4178, 0.0], [5.4374, -3.1393, 22.7769]], "interface_at_z_A": 11.39, "symbols": "N N N N N N N N N N N N N Ti Ti Ti Ti Ti Ti Ti Ti Ti Ti Ti Ti Ti Ir Ir Ir Ir Ir Ir Ir Ir Ir Ir Ir Ir Ir Ir Ir Ir Ti Ti Ti Ti Ti Ti Ti Ti Ti Ti Ti Ti Ti N N N N N N N N N N N N N Ti Ti Ti Ti Ti Ti Ti Ti Ti Ti Ti Ti Ti N N N N N N N N N N N N N Ti Ti Ti Ti Ti Ti Ti Ti Ti Ti Ti Ti Ti Ir Ir Ir Ir Ir Ir Ir Ir Ir Ir Ir Ir Ir Ir Ir Ir Ir Ir Ir Ir Ir Ir Ir Ir Ir Ir Ir Ir Ir Ir Ir Ir Ir Ir Ir Ir Ir Ir Ir Ir Ir Ir Ir Ir Ir Ir Ir Ir Ir Ir Ir Ir Ir Ir Ir Ir Ir Ir Ir Ir Ir Ir Ir Ir Ir Ir Ir Ir Ir Ir Ir Ir Ir Ir Ir Ir Ir Ir S", "lowest_form_A": [[10.06, 3.41, 18.51], [12.15, 1.18, 18.54], [2.07, 4.09, 18.52], [14.24, -1.0, 18.51], [4.22, 1.89, 18.58], [4.96, 4.81, 18.58], [-0.0, 6.28, 18.48], [6.3, -0.26, 18.52], [7.12, 2.71, 18.58], [7.94, 5.58, 18.52], [8.32, -2.42, 18.51], [9.21, 0.51, 18.54], [11.26, -1.7, 18.54], [8.82, 2.23, 19.69], [10.87, -0.0, 19.68], [11.68, 2.86, 19.7], [12.95, -2.13, 19.7], [2.96, 0.66, 19.69], [3.66, 3.53, 19.69], [9.62, 5.13, 19.69], [5.07, -1.48, 19.69], [5.98, 1.4, 19.69], [6.66, 4.48, 19.69], [1.62, 5.77, 19.69], [8.0, -0.73, 19.7], [4.53, 6.53, 19.69], [-0.0, 6.28, 21.84], [4.01, -0.76, 21.88], [2.68, 1.65, 21.89], [1.41, 3.98, 21.88], [2.77, 6.32, 21.88], [6.72, -0.77, 21.88], [5.36, 1.6, 22.01], [4.14, 3.97, 22.01], [5.53, 6.27, 21.89], [9.54, -0.8, 21.83], [8.1, 1.49, 21.89], [6.81, 3.85, 22.01], [8.18, 6.21, 21.88], [12.23, -0.75, 21.83], [10.84, 1.55, 21.83], [9.53, 3.86, 21.88], [7.45, 7.2, 12.49], [9.56, 4.95, 12.37], [4.88, -1.41, 12.52], [0.89, 2.86, 12.5], [1.72, 5.87, 12.29], [7.88, -0.68, 12.48], [2.87, 0.72, 12.49], [3.79, 3.66, 12.48], [4.6, 6.56, 12.48], [10.85, -0.01, 12.51], [5.79, 1.48, 12.5], [6.69, 4.29, 12.48], [8.77, 2.13, 12.47], [-1.71, 6.7, 13.58], [0.42, 4.58, 13.55], [1.2, 7.48, 13.58], [2.53, 2.41, 13.67], [3.32, 5.33, 13.62], [9.56, -1.19, 13.64], [4.56, 0.25, 13.67], [5.42, 3.14, 13.7], [6.23, 6.0, 13.67], [12.52, -0.51, 13.65], [7.49, 0.99, 13.67], [8.34, 3.83, 13.65], [10.46, 1.69, 13.64], [7.93, 5.54, 14.82], [10.02, 3.38, 14.82], [-0.02, 6.24, 14.77], [12.12, 1.2, 14.87], [2.08, 4.12, 14.82], [2.89, 7.0, 14.82], [3.31, -0.98, 14.86], [4.17, 1.92, 14.86], [5.0, 4.82, 14.86], [11.26, -1.7, 14.87], [6.25, -0.24, 14.84], [7.1, 2.66, 14.86], [9.18, 0.49, 14.86], [9.61, 5.07, 16.05], [11.71, 2.9, 16.07], [1.65, 5.79, 16.05], [2.92, 0.71, 16.1], [3.75, 3.62, 16.1], [4.57, 6.52, 16.09], [5.01, -1.47, 16.07], [5.85, 1.45, 16.1], [6.68, 4.35, 16.1], [12.94, -2.19, 16.08], [7.93, -0.72, 16.08], [8.78, 2.18, 16.09], [10.86, -0.0, 16.09], [8.36, 3.88, 17.33], [10.46, 1.7, 17.31], [0.42, 4.58, 17.32], [12.54, -0.5, 17.31], [2.5, 2.4, 17.33], [3.33, 5.31, 17.33], [9.19, 6.75, 17.32], [4.61, 0.23, 17.34], [5.43, 3.14, 17.38], [6.25, 6.04, 17.33], [6.68, -1.93, 17.32], [7.54, 0.97, 17.33], [9.6, -1.2, 17.31], [-4.06, 8.66, 1.4], [-0.01, 1.56, 1.39], [-1.39, 3.92, 1.41], [-2.71, 6.32, 1.41], [-1.33, 8.67, 1.42], [2.71, 1.57, 1.38], [1.33, 3.9, 1.4], [0.01, 6.28, 1.45], [1.41, 8.62, 1.41], [5.47, 1.57, 1.37], [4.08, 3.91, 1.37], [2.75, 6.25, 1.41], [4.11, 8.62, 1.4], [8.18, 1.56, 1.38], [6.79, 3.95, 1.37], [5.46, 6.3, 1.38], [-2.69, 7.87, 3.62], [1.38, 0.8, 3.61], [0.0, 3.14, 3.61], [-1.35, 5.5, 3.62], [0.03, 7.86, 3.62], [4.1, 0.81, 3.61], [2.74, 3.14, 3.6], [1.38, 5.49, 3.62], [2.75, 7.84, 3.62], [6.82, 0.79, 3.6], [5.46, 3.14, 3.6], [4.11, 5.48, 3.6], [5.47, 7.84, 3.63], [9.53, 0.79, 3.61], [8.16, 3.14, 3.61], [6.82, 5.5, 3.6], [-1.33, 7.07, 5.84], [2.75, 0.0, 5.83], [1.39, 2.35, 5.82], [0.02, 4.71, 5.83], [1.39, 7.06, 5.84], [5.48, 0.01, 5.83], [4.11, 2.36, 5.83], [2.74, 4.7, 5.83], [4.11, 7.06, 5.83], [8.2, 0.01, 5.82], [6.83, 2.37, 5.83], [5.46, 4.72, 5.83], [6.83, 7.07, 5.84], [10.91, 0.0, 5.82], [9.54, 2.36, 5.81], [8.18, 4.73, 5.83], [0.03, 6.24, 8.06], [4.14, -0.77, 8.04], [2.76, 1.58, 8.05], [1.38, 3.92, 8.03], [2.76, 6.24, 8.05], [6.89, -0.79, 8.01], [5.49, 1.59, 8.03], [4.1, 3.92, 8.06], [5.47, 6.27, 8.05], [9.57, -0.79, 8.04], [8.19, 1.6, 8.04], [6.83, 3.96, 8.05], [8.2, 6.3, 8.08], [12.28, -0.76, 8.05], [10.89, 1.58, 8.04], [9.52, 3.94, 8.02], [0.12, 7.92, 10.19], [4.18, 0.79, 10.33], [2.72, 3.14, 10.29], [4.09, 5.47, 10.29], [2.82, 7.81, 10.26], [6.9, 0.79, 10.32], [5.47, 3.17, 10.35], [6.84, 5.57, 10.31], [5.52, 7.87, 10.35], [9.56, 0.79, 10.34], [8.17, 3.23, 10.28], [-2.64, 7.96, 10.31], [1.37, 0.84, 10.36], [-0.03, 3.18, 10.24], [0.1, 5.58, 10.58]], "top_of_the_easiest_route_A": [[10.06, 3.41, 18.51], [12.15, 1.18, 18.54], [2.07, 4.09, 18.52], [14.24, -1.0, 18.51], [4.22, 1.89, 18.58], [4.96, 4.81, 18.58], [-0.0, 6.28, 18.48], [6.3, -0.26, 18.52], [7.12, 2.71, 18.58], [7.94, 5.58, 18.52], [8.32, -2.42, 18.51], [9.21, 0.51, 18.54], [11.26, -1.7, 18.54], [8.82, 2.23, 19.69], [10.87, -0.0, 19.68], [11.68, 2.86, 19.7], [12.95, -2.13, 19.7], [2.96, 0.66, 19.69], [3.66, 3.53, 19.69], [9.62, 5.13, 19.69], [5.07, -1.48, 19.69], [5.98, 1.4, 19.69], [6.66, 4.48, 19.69], [1.62, 5.77, 19.69], [8.0, -0.73, 19.7], [4.53, 6.53, 19.69], [-0.0, 6.28, 21.84], [4.01, -0.76, 21.88], [2.68, 1.65, 21.89], [1.41, 3.98, 21.88], [2.77, 6.32, 21.88], [6.72, -0.77, 21.88], [5.36, 1.6, 22.01], [4.14, 3.97, 22.01], [5.53, 6.27, 21.89], [9.54, -0.8, 21.83], [8.1, 1.49, 21.89], [6.81, 3.85, 22.01], [8.18, 6.21, 21.88], [12.23, -0.75, 21.83], [10.84, 1.55, 21.83], [9.53, 3.86, 21.88], [7.59, 7.12, 12.56], [9.68, 4.9, 12.49], [4.92, -1.46, 12.5], [0.91, 2.85, 12.5], [1.81, 5.83, 12.47], [7.93, -0.69, 12.44], [2.91, 0.69, 12.5], [3.83, 3.61, 12.49], [4.66, 6.51, 12.44], [10.89, -0.01, 12.49], [5.82, 1.46, 12.47], [6.72, 4.26, 12.5], [8.82, 2.1, 12.45], [-1.64, 6.67, 13.64], [0.5, 4.58, 13.61], [1.25, 7.48, 13.59], [2.56, 2.39, 13.67], [3.4, 5.3, 13.65], [9.62, -1.22, 13.59], [4.6, 0.22, 13.65], [5.46, 3.12, 13.69], [6.28, 5.98, 13.68], [12.55, -0.55, 13.64], [7.52, 0.97, 13.65], [8.39, 3.8, 13.67], [10.5, 1.66, 13.63], [7.97, 5.5, 14.86], [10.07, 3.34, 14.85], [0.02, 6.25, 14.81], [12.16, 1.17, 14.86], [2.13, 4.08, 14.85], [2.95, 7.0, 14.82], [3.36, -1.0, 14.86], [4.21, 1.9, 14.86], [5.04, 4.81, 14.85], [11.3, -1.72, 14.86], [6.28, -0.26, 14.82], [7.13, 2.64, 14.85], [9.21, 0.47, 14.84], [9.64, 5.05, 16.08], [11.74, 2.88, 16.08], [1.69, 5.79, 16.07], [2.94, 0.7, 16.1], [3.78, 3.6, 16.11], [4.6, 6.51, 16.09], [5.03, -1.47, 16.07], [5.87, 1.43, 16.1], [6.7, 4.33, 16.11], [12.97, -2.2, 16.09], [7.95, -0.73, 16.07], [8.8, 2.16, 16.09], [10.88, -0.02, 16.08], [8.37, 3.87, 17.34], [10.48, 1.68, 17.31], [0.43, 4.58, 17.32], [12.55, -0.51, 17.32], [2.52, 2.39, 17.33], [3.34, 5.3, 17.34], [9.2, 6.75, 17.33], [4.62, 0.22, 17.34], [5.44, 3.13, 17.38], [6.26, 6.04, 17.33], [6.69, -1.93, 17.32], [7.55, 0.97, 17.32], [9.61, -1.21, 17.31], [-4.1, 8.68, 1.38], [-0.04, 1.58, 1.38], [-1.42, 3.94, 1.41], [-2.75, 6.34, 1.4], [-1.36, 8.68, 1.4], [2.68, 1.58, 1.38], [1.3, 3.92, 1.4], [-0.02, 6.3, 1.44], [1.38, 8.63, 1.4], [5.44, 1.58, 1.39], [4.05, 3.93, 1.38], [2.72, 6.26, 1.41], [4.08, 8.64, 1.39], [8.15, 1.58, 1.38], [6.76, 3.97, 1.38], [5.43, 6.32, 1.37], [-2.76, 7.9, 3.61], [1.32, 0.82, 3.61], [-0.05, 3.16, 3.6], [-1.4, 5.53, 3.62], [-0.02, 7.88, 3.61], [4.05, 0.82, 3.6], [2.68, 3.16, 3.59], [1.33, 5.51, 3.61], [2.71, 7.87, 3.6], [6.78, 0.81, 3.6], [5.41, 3.16, 3.59], [4.06, 5.51, 3.6], [5.41, 7.89, 3.61], [9.49, 0.81, 3.6], [8.12, 3.17, 3.61], [6.76, 5.53, 3.61], [-1.43, 7.13, 5.82], [2.68, 0.03, 5.84], [1.32, 2.36, 5.82], [-0.05, 4.75, 5.81], [1.34, 7.11, 5.81], [5.42, 0.05, 5.81], [4.04, 2.37, 5.81], [2.68, 4.72, 5.8], [4.04, 7.11, 5.82], [8.15, 0.04, 5.83], [6.76, 2.4, 5.8], [5.39, 4.73, 5.81], [6.72, 7.12, 5.83], [10.83, 0.01, 5.92], [9.47, 2.39, 5.81], [8.09, 4.77, 5.82], [-0.06, 6.36, 7.98], [4.1, -0.7, 8.02], [2.66, 1.57, 8.04], [1.29, 3.95, 8.0], [2.66, 6.28, 8.0], [6.84, -0.72, 7.97], [5.42, 1.63, 8.02], [4.01, 3.91, 8.01], [10.76, -3.2, 8.0], [8.1, 1.64, 8.0], [6.73, 3.99, 8.03], [8.04, 6.43, 8.02], [11.14, -0.75, 8.57], [10.79, 1.72, 8.02], [9.4, 4.05, 8.03], [1.23, 5.53, 10.17], [0.12, 7.91, 10.18], [4.12, 0.86, 10.26], [2.61, 3.15, 10.33], [3.9, 5.45, 10.27], [2.82, 7.85, 10.19], [6.87, 0.82, 10.25], [5.41, 3.2, 10.34], [6.64, 5.61, 10.33], [9.49, 0.83, 10.18], [8.1, 3.28, 10.32], [-1.43, 5.67, 10.2], [-2.62, 8.07, 10.37], [1.28, 0.96, 10.39], [-0.14, 3.26, 10.33], [6.0, 7.78, 10.64]]}, "run_times": ["search for forms and paths on the learned potential PET-MAD, 28 runs (107 to 188 atoms): 2 to 6,077 s each on 8 vCPUs (AMD EPYC, Intel Xeon).", "search for forms and paths on the learned potential PET-MAD, 2 runs (186 to 188 atoms): 5,934 to 6,364 s each on 16 vCPUs (AMD EPYC).", "r²SCAN relaxations of forms, paths and saddles in the DFT code, 75 runs (186 to 188 atoms): 191 to 4,569 s each on 16 vCPUs (AMD EPYC, AMD EPYC 9755, Intel Xeon, Intel Xeon 6975P-C, Intel Xeon Platinum 8259CL, Intel Xeon Platinum 8488C).", "r²SCAN single point, with a search for lower electronic states, in the DFT code, 6 runs (107 to 187 atoms): 384 to 4,959 s each on 16 vCPUs (AMD EPYC, AMD EPYC 9755, Intel Xeon).", "PBEsol stresses of the perfect crystal, for its lattice, in the DFT code (1 atoms): 5 s on 16 vCPUs (AMD EPYC).", "PBEsol single point, with a search for lower electronic states, in the DFT code, 10 runs (107 to 188 atoms): 21 to 73 s each on one H100.", "RPBE stresses of the perfect crystal, for its lattice, in the DFT code (1 atoms): 5 s on 16 vCPUs (AMD EPYC).", "RPBE single point, with a search for lower electronic states, in the DFT code, 10 runs (107 to 188 atoms): 22 to 78 s each on one H100.", "r²SCAN single point, with a search for lower electronic states, in the DFT code, 13 runs (108 to 188 atoms): 40 to 136 s each on one H100.", "r²SCAN single point, with a search for lower electronic states, in the DFT code, 2 runs (108 to 187 atoms): 49 to 126 s each on one H200.", "PBEsol single point, with a search for lower electronic states, in the DFT code, 2 runs (108 to 187 atoms): 20 to 70 s each on one H200.", "RPBE single point, with a search for lower electronic states, in the DFT code, 2 runs (108 to 187 atoms): 27 to 78 s each on one H200.", "r²SCAN relaxations of forms, paths and saddles in the DFT code, 10 runs (107 to 108 atoms): 375 to 4,251 s each on 8 vCPUs (AMD EPYC, Intel Xeon)."]}